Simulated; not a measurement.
{"title": "Diffusion of F through TiC, as an interstitial", "series": ["F in conducting carbides, between the sites", "Light impurities in TiC, between the sites"], "method": "Plane-wave PAW DFT in VASP 6.6.1, in a neutral periodic cell of the ideal crystal, of fixed size, with no spin–orbit coupling. The supercells have no spin, though PBEsol tested the guest's main structures for a moment. The learned potentials PET-OMat-S 1.0 and PET-MAD-S 1.6 proposed structures and shaped the optimiser's steps, and give none of the values. r²SCAN relaxed them with quicker settings: a coarse 2×2×2 k-mesh, a smearing of 0.2 eV, a cutoff of 400 eV, and softer PAW datasets, some with fewer semicore shells. Those also gave the guest's force constants, by central differences with the host held still. Its final energies are single points at 500 eV, with the recommended or harder datasets, on a 5×5×5 mesh in the coarse mesh's density (Harris's energy), extrapolated from a smearing of 0.1 eV to none. For those each structure was given any symmetry that it had within 0.1 Å, and stretched to those datasets' lattice, which was relaxed at 800 eV. r²SCAN+rVV10, PBEsol and RPBE gave single points at those structures on the coarse mesh, stretched to each one's own lattice (for r²SCAN+rVV10 only to first order, by the pressure), and take r²SCAN's correction for the mesh and its force constants. Each relaxed its own gases and elements.", "search": "Between them the potentials found 63 forms and tried 286 paths. r²SCAN's runs on those that could matter numbered 120 for single points, 1 for relaxations and 7 for searches for saddles. Each new saddle that converged was followed down to its ends. Twenty random cases were searched again, harder and from another seed but with the same potentials. They gave no path that was over 0.02 eV (1%) lower. The guest may push out a host atom that stays near, but the crystal has no other defect. In a real film, grain boundaries are often much faster than the lattice.", "definitions": "A migration barrier is the highest saddle of the lowest path found on which the guest can travel without end in those directions, over its lowest form. Directions are on the conventional cell's three axes. The diffusivity is a lone interstitial's, from harmonic transition-state theory for each hop found, summed over the crystal's network of them. It counts only the guest's own vibrations, and leaves out the host's, tunnelling, recrossing, expansion, melting and changes of phase. The theory fails where a barrier is under a few kT, and an error of 0.1 eV is 0.75 decades at 400 °C. The activation energy and D₀ are those of the tangent to ln D against 1/kT. The permeability is the interstitials' steady flux times a film's thickness, with 1 bar of each named gas on one side and no guest on the other. It assumes a dilute solution, surfaces in equilibrium with the gases, and that no compound of the guest forms, so under a reactive gas it's only a coefficient, to be scaled down to the guest's real activity. A relaxation volume is the defect's swelling of the crystal at a fixed shape: the rise in the cell's pressure times its volume, over the bulk modulus for an even scaling of the perfect crystal. A free crystal's can differ much where the crystal is anisotropic or its atoms shift under pressure, and a small one even in sign. The strain energy is roughly what the even swelling would release, and hasn't been taken off.", "known_errors": "We found no sound measurement for this sort of guest and host, so these values are unchecked. In tests, a still finer mesh moved barriers by up to 0.04 eV (3%) in eight cases, harder datasets at 600 eV by up to 0.01 eV (1%) in six, and a self-consistent density by as much in five. The fine mesh's own correction can be 0.2 eV (about 10%), so the path that the coarse one chose may not be quite the lowest. The cell's size wasn't tested. Relaxation volumes come from the coarse mesh, and were up to 12% off for five interstitials, and probably about 20% for copper's vacancy, though one doubtful test gave 50%. A hop that seemed to lie well under the highest had only one single point, which can miss its top.", "doubts": ["Some of these results are doubtful; see the notes after them."], "host": {"name": "TiC", "structure": "rock salt", "space_group": "Fm-3m (225)", "r²SCAN lattice constants, Å": [4.333, 4.333, 4.333], "r²SCAN bulk modulus, under a uniform stretch with no relaxation, GPa": 262, "supercell": "128 sites, about 12 Å or more from their images", "formation energy, eV per atom": {"r²SCAN": -1.03, "r²SCAN+rVV10": -1.05, "PBEsol": -0.92, "RPBE": -0.87}, "r²SCAN mean Bader charges, e": {"Ti": 1.76, "C": -1.76}}, "traps": "In r²SCAN, the C vacancy binds this guest by 3.74 eV. In r²SCAN, the Ti vacancy binds this guest by 3.91 eV. That vacancy isn't a plain one: when alone a host atom leaves its site, and with the guest a host atom leaves its site. With vacancies in equilibrium, r²SCAN has at most about 10^-21 of the guests as interstitials at 400 °C. So a measured diffusivity would be that much lower, unless the guest moves faster with vacancies, which wasn't calculated. Such traps lower the effective diffusivity, but not the steady permeation by interstitials.", "values": {"migration barrier in all three dimensions, eV": {"note": "In RPBE this barrier is an estimate, as the highest hop there has no final energy. That hop keeps its height, with the quicker settings, relative to the nearest saddle in energy that has one.", "static": {"r²SCAN": 4.69, "r²SCAN+rVV10": 4.68, "PBEsol": 4.34, "RPBE": 4.18}, "with zero-point energies": {"r²SCAN": 4.7, "r²SCAN+rVV10": 4.69, "PBEsol": 4.34, "RPBE": 4.18}}, "agreement": "r²SCAN, r²SCAN+rVV10, PBEsol and RPBE put the lowest static barrier from 4.18 to 4.69 eV, a spread of 11% of r²SCAN's value.", "diffusivity": {"log₁₀ D, with D in m²/s": {"100 °C": {"r²SCAN": -69.6, "r²SCAN+rVV10": -70.8, "PBEsol": -64.9, "RPBE": -62.9}, "400 °C": {"r²SCAN": -41.2, "r²SCAN+rVV10": -42.4, "PBEsol": -38.7, "RPBE": -37.6}, "800 °C": {"r²SCAN": -28.0, "r²SCAN+rVV10": -28.9, "PBEsol": -26.6, "RPBE": -25.8}}, "activation energy at 400 °C, eV": {"r²SCAN": 4.72, "r²SCAN+rVV10": 4.8, "PBEsol": 4.35, "RPBE": 4.23}, "log₁₀ D₀ at 400 °C, with D₀ in m²/s": {"r²SCAN": -5.8, "r²SCAN+rVV10": -6.4, "PBEsol": -6.1, "RPBE": -5.9}}, "log₁₀ of the permeability, in atoms m⁻¹ s⁻¹": {"under F₂": {"100 °C": {"r²SCAN": -32.4, "r²SCAN+rVV10": -33.6, "PBEsol": -28.9, "RPBE": -30.2}, "400 °C": {"r²SCAN": -9.2, "r²SCAN+rVV10": -10.4, "PBEsol": -7.4, "RPBE": -8.1}, "800 °C": {"r²SCAN": 1.6, "r²SCAN+rVV10": 0.7, "PBEsol": 2.6, "RPBE": 2.2}}, "under HF and H₂": {"100 °C": {"r²SCAN": -69.8, "r²SCAN+rVV10": -70.9, "PBEsol": -66.0, "RPBE": -65.9}, "400 °C": {"r²SCAN": -30.1, "r²SCAN+rVV10": -31.3, "PBEsol": -28.2, "RPBE": -28.1}, "800 °C": {"r²SCAN": -11.6, "r²SCAN+rVV10": -12.5, "PBEsol": -10.5, "RPBE": -10.4}}}}, "the lowest form, in r²SCAN": {"form": "The guest is on a site of C, 0.24 Å from its centre. An atom of C (2.5 Å from the guest) lies off the sites, or shares one.", "guest's nearest atoms' distances, Å": {"Ti": [2.18, 2.18, 2.18, 2.47, 2.47, 2.47], "C": [2.46]}, "guest's Bader charge, e": -0.86, "guest's Bader volume, Å³": 9.7, "quanta of the guest's vibrations, meV": [36, 36, 44], "relaxation volume, Å³": 9.1, "strain energy of the fixed cell, eV": 0.05, "atoms around the guest (x y z from it, Å)": "Ti -0.12 -2.18 0.12; Ti 2.18 0.12 0.12; Ti -0.12 0.12 -2.18; C -1.42 1.42 1.42; Ti -0.04 0.04 2.47; Ti -2.47 0.04 0.04; Ti -0.04 2.47 0.04; C 2.03 -2.03 0.13; C -0.13 -2.03 -2.03; C 2.03 0.13 -2.03; C 2.03 0.13 2.29; C -2.29 0.13 -2.03; C -0.13 2.29 -2.03; C 2.03 2.29 0.13; C -0.13 -2.03 2.29; C -2.29 -2.03 0.13; C -2.20 2.20 0.30; C -0.30 2.20 2.19; C -2.20 0.30 2.19"}, "the highest saddle for travel in all three dimensions, in r²SCAN": {"on a hop in which": "an atom of C moves 1.69 Å", "form": "The guest lies 0.84 Å from the nearest site, which is one of C. Site with no atom of its own within 0.7 Å: C (0.8 Å from the guest). An atom of C (1.7 Å from the guest) lies off the sites, or shares one.", "guest's nearest atoms' distances, Å": {"C": [1.72], "Ti": [2.01, 2.01, 2.01]}, "guest's Bader charge, e": -0.76, "guest's Bader volume, Å³": 7.8, "quanta of the guest's vibrations, meV": [42, 56, 56], "relaxation volume, Å³": 13.2, "strain energy of the fixed cell, eV": 0.11, "atoms around the guest (x y z from it, Å)": "C 0.99 0.99 -0.99; Ti 0.52 -1.87 -0.52; Ti 0.52 0.52 1.87; Ti -1.87 0.52 -0.52; C 0.49 -1.72 1.72; C -1.72 -1.72 -0.49; C -1.72 0.49 1.72; Ti 2.82 0.47 -0.47; Ti 0.47 0.47 -2.82; Ti 0.47 2.82 -0.47; Ti -1.69 -1.69 1.69; C 2.65 0.49 1.68; C 2.65 -1.68 -0.49; C -1.68 0.49 -2.65; C -1.68 2.65 -0.49; C 0.49 2.65 1.68; C 0.49 -1.68 -2.65"}, "path": {"about": "These hops can be repeated without end, with any steps between forms that differ by under 0.35 Å, which are taken to have no barrier and aren't listed. Energies here are r²SCAN's with the quicker settings, which can be 0.1 eV or more off, over form A, which is the lowest. A form with no energy wasn't fully relaxed in DFT, and its shape may be a learned potential's.", "forms": {"A": {"energy, eV": 0.0, "form": "The guest is on a site of C, 0.24 Å from its centre. An atom of C (2.5 Å from the guest) lies off the sites, or shares one.", "guest's nearest atoms' distances, Å": {"Ti": [2.18, 2.18, 2.18, 2.47, 2.47, 2.47], "C": [2.46]}}, "B": {"energy, eV": null, "form": "The guest is on a site of C, 0.11 Å from its centre. Site with no atom of its own within 0.7 Å: C (3.2 Å from the guest). An atom of C (2.6 Å from the guest) lies off the sites, or shares one. An atom of C (3.6 Å from the guest) lies off the sites, or shares one.", "guest's nearest atoms' distances, Å": {"Ti": [2.24, 2.25, 2.29, 2.3, 2.42, 2.46], "C": [2.61]}}, "C": {"energy, eV": null, "form": "The guest lies 0.97 Å from the nearest site, which is one of C.", "guest's nearest atoms' distances, Å": {"C": [1.5]}}, "D": {"energy, eV": null, "form": "The guest lies 1.87 Å from the nearest site, which is one of Ti.", "guest's nearest atoms' distances, Å": {"Ti": [2.01, 2.01, 2.01, 2.01], "C": [2.13, 2.13, 2.13, 2.13]}}}, "hops": [{"from": "A", "to": "B", "top, eV": null, "note": "No saddle was shown to join these forms. The path is a learned potential's or a straight one, which DFT checked only by single points."}, {"from": "B", "to": "A", "top, eV": null, "note": "No saddle was shown to join these forms. The path is a learned potential's or a straight one, which DFT checked only by single points."}, {"from": "A", "to": "C", "in which": "an atom of C moves 1.69 Å", "top, eV": 4.67}, {"from": "C", "to": "D", "in which": "the guest moves 0.9 Å", "top, eV": 4.5}, {"from": "D", "to": "C", "in which": "the guest moves 0.9 Å", "top, eV": 4.5}, {"from": "C", "to": "A", "in which": "an atom of C moves 1.69 Å", "top, eV": 4.67}]}, "notes_on_the_results": {"doubts": ["At a limiting saddle it's mostly the host's atoms that move, so its prefactor assumes a quantum of 20 meV for them.", "So high a barrier has many rival paths, and may be too high."]}, "run_times": ["a perfect crystal, relaxed in r²SCAN in VASP, 4 runs (2 atoms): 58 to 251 s each on 32 vCPUs (AMD EPYC).", "a perfect crystal, relaxed in PBEsol in VASP, 3 runs (2 atoms): 49 to 151 s each on 32 vCPUs (AMD EPYC, Intel Xeon).", "a perfect crystal, relaxed in RPBE in VASP, 3 runs (2 atoms): 35 to 138 s each on 32 vCPUs (AMD EPYC, Intel Xeon).", "a perfect crystal, relaxed in r²SCAN+rVV10 in VASP, 3 runs (2 atoms): 68 to 262 s each on 32 vCPUs (AMD EPYC, Intel Xeon).", "a reference gas, relaxed in r²SCAN in VASP, with its vibrations, 3 runs (2 atoms): 197 to 355 s each on 16 vCPUs (AMD EPYC, Intel Xeon).", "a reference gas, relaxed in PBEsol in VASP, with its vibrations, 3 runs (2 atoms): 142 to 195 s each on 16 vCPUs (AMD EPYC, Intel Xeon).", "a reference gas, relaxed in RPBE in VASP, with its vibrations, 3 runs (2 atoms): 90 to 153 s each on 16 vCPUs (AMD EPYC).", "a reference gas, relaxed in r²SCAN+rVV10 in VASP, with its vibrations, 3 runs (2 atoms): 550 to 829 s each on 16 vCPUs (AMD EPYC).", "single points in r²SCAN and r²SCAN+rVV10 in VASP, with Bader charges by critic2, and r²SCAN's levels on the fine mesh, 7 runs (128 to 129 atoms): 2,370 to 10,672 s each on 32 vCPUs (AMD EPYC, Intel Xeon).", "a PBEsol single point in VASP, on the coarse mesh, 7 runs (128 to 129 atoms): 732 to 1,576 s each on 16 vCPUs (AMD EPYC, Intel Xeon).", "a RPBE single point in VASP, on the coarse mesh, 7 runs (128 to 129 atoms): 845 to 1,509 s each on 16 vCPUs (AMD EPYC, Intel Xeon).", "a search for forms and paths with the learned potential PET-OMat-S 1.0, which only proposes structures (129 atoms): 4,053 s on 8 vCPUs (AMD EPYC).", "a search for forms and paths with the learned potential PET-MAD-S 1.6, which only proposes structures (129 atoms): 3,020 s on 8 vCPUs (AMD EPYC).", "the choice of the next runs, with any further paths from the learned potential PET-OMat-S 1.0, 22 runs: 9 to 2,565 s each on 4 vCPUs (AMD EPYC, Intel Xeon).", "a r²SCAN single point in VASP, to screen a proposed structure, 120 runs (129 atoms): 436 to 1,604 s each on 16 vCPUs (AMD EPYC, Intel Xeon).", "a r²SCAN relaxation in VASP, with the guest's force constants (129 atoms): 1,747 s on 32 vCPUs (AMD EPYC).", "a r²SCAN search for a saddle in VASP, with the guest's force constants and a descent to its ends, 6 runs (129 atoms): 3,707 to 15,393 s each on 32 vCPUs (AMD EPYC, Intel Xeon).", "a r²SCAN search for a saddle in VASP, from an elastic band, with the guest's force constants and a descent to its ends (129 atoms): 22,573 s on 32 vCPUs (Intel Xeon).", "PBEsol single points in VASP, with and without spin, 2 runs (129 atoms): 1,582 to 1,914 s each on 16 vCPUs (AMD EPYC)."]}